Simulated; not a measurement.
{"series": "Clusters of 5 atoms on W(110)", "what_changes": "the metal", "about": "These values are gathered from the members' own records, and the series may have further members that aren't given here. A pair of members is compared in the methods that have both. The methods disagree on it if two put it in opposite orders, each by more than any stated margin, and it's otherwise too close to tell if one is within that margin. Signs are counted likewise. A percentage is null where the mean size is within the margin. Agreement between methods doesn't show that they're right.", "quantities": [{"quantity": "heaped less flat, for the whole cluster (positive if flat is lower), in eV", "methods_and_checks": ["Slab DFT in our DFT code, on the lowest flat and heaped clusters that a search with learned potentials and DFT found. Each semilocal method relaxed those, and any hybrid's or VASP's values are single points. A positive binding is a gain. One that breaks or much stretches a bond of the slab counts as reacted, and is used only where no other was found, or where most clusters react. A cluster is heaped if an atom sits on top of others, or stands over 1.2 Å above one and clearly further from the slab, so an upright one counts. Any other is called flat, and can be tilted, puckered or even three-dimensional. Either may be a saddle. This method missed our own marks against measurements. In r²SCAN+rVV10, dimers' binding on metals had a median error of 47% (0.09 eV; always guessing the measured median gives 34%), too strong in 6 of 14, with the right sign in 10 of 11 changes over 0.1 eV. Lone atoms' binding, nearly all on metals, had a median error of 26% (0.53 eV; always guessing the measured median gives 15%), too strong in 21 of 26, with the right sign in 48 of 62 changes over 0.1 eV. Whether the flat cluster of six is the lower gave the observed wetting in 50 of 59 pairs, and wrongly said 'wets' in 9 and 'does not wet' in 0, while guessing that metals alone are wetted gets 50. No nitride, silica or passivated face was among these. The search can miss a form's lowest cluster, and the slab, its mesh or a sheet's cell can be too small. A search of twice the effort from another seed, on 25 random pairs whose surface mostly stays intact, ended over 0.1 eV lower for 8 of 129 structures and as much higher for 1 (by at most 1.2 eV, or 11% of that one's binding against free atoms). It found 6 forms that the first hadn't, and missed 3. With a denser mesh (and a metal one layer thicker) or a wider sheet, the binding per atom of 12 clusters of four against free atoms moved by at most 0.09 eV (2%). Heaped less flat moved by at most 0.11 eV (10% of its mean size), but for one case whose new search missed the lowest heap, by 2.0 eV."], "members": [{"member": "Ag", "r²SCAN+rVV10": 0.89, "RPBE": 0.68, "PBEsol": 0.88}, {"member": "Al", "r²SCAN+rVV10": 0.99, "RPBE": 0.77, "PBEsol": 0.96}, {"member": "Au", "note": "Its own record lists doubts.", "r²SCAN+rVV10": 0.74, "RPBE": 0.55, "PBEsol": 0.77}, {"member": "Cu", "r²SCAN+rVV10": 1.02, "RPBE": 0.85, "PBEsol": 0.98}, {"member": "Fe", "r²SCAN+rVV10": 1.31, "RPBE": 1.05}, {"member": "In", "r²SCAN+rVV10": 0.96, "RPBE": 0.68, "PBEsol": 0.91}, {"member": "Ir", "r²SCAN+rVV10": 3.45, "RPBE": 3.15, "PBEsol": 3.27}, {"member": "Mg", "r²SCAN+rVV10": 1.58, "RPBE": 1.21, "PBEsol": 1.46}, {"member": "Mn", "r²SCAN+rVV10": 1.48, "RPBE": 1.19, "PBEsol": 1.17}, {"member": "Mo", "r²SCAN+rVV10": 1.9, "RPBE": 1.76, "PBEsol": 1.79}, {"member": "Nb", "note": "Its own record lists doubts.", "r²SCAN+rVV10": 1.31, "RPBE": 1.22, "PBEsol": 1.33}, {"member": "Ni", "r²SCAN+rVV10": 1.27, "RPBE": 1.3}, {"member": "Pd", "note": "Its own record lists doubts.", "r²SCAN+rVV10": 1.95, "RPBE": 1.85, "PBEsol": 1.86}, {"member": "Pt", "note": "Its own record lists doubts.", "r²SCAN+rVV10": 2.43, "RPBE": 2.15, "PBEsol": 2.32}, {"member": "Re", "note": "Its own record lists doubts.", "r²SCAN+rVV10": 1.36, "RPBE": 1.07, "PBEsol": 1.1}, {"member": "Rh", "r²SCAN+rVV10": 3.39, "RPBE": 3.19, "PBEsol": 3.13}, {"member": "Ru", "r²SCAN+rVV10": 2.7, "RPBE": 2.71, "PBEsol": 2.46}, {"member": "Sn", "note": "Its own record lists doubts.", "r²SCAN+rVV10": 1.41, "RPBE": 1.2, "PBEsol": 1.34}, {"member": "Ta", "r²SCAN+rVV10": 1.67, "RPBE": 1.52, "PBEsol": 1.65}, {"member": "Ti", "r²SCAN+rVV10": 2.11, "RPBE": 1.92, "PBEsol": 1.97}, {"member": "W", "r²SCAN+rVV10": 1.8, "RPBE": 1.52, "PBEsol": 1.7}, {"member": "Zn", "r²SCAN+rVV10": 1.08, "RPBE": 0.83, "PBEsol": 0.97}], "agreement": {"margin": 0.05, "RPBE against r²SCAN+rVV10": {"on_each_member's_sign": {"agree": 22, "disagree": 0}, "on_each_pair's_order": {"agree": 208, "disagree": 4, "too_close_to_tell": 19}, "mean_difference": -0.201, "mean_absolute_difference_as_percent_of_the_mean_size": 12.3, "mean_absolute_difference_in_changes_between_members_as_percent_of_their_mean_size": 13.4}, "PBEsol against r²SCAN+rVV10": {"on_each_member's_sign": {"agree": 20, "disagree": 0}, "on_each_pair's_order": {"agree": 178, "disagree": 2, "too_close_to_tell": 10}, "mean_difference": -0.11, "mean_absolute_difference_as_percent_of_the_mean_size": 6.7, "mean_absolute_difference_in_changes_between_members_as_percent_of_their_mean_size": 12.7}}}, {"quantity": "binding per atom, against lone adatoms, in eV", "methods_and_checks": ["Slab DFT in our DFT code, on the lowest flat and heaped clusters that a search with learned potentials and DFT found. Each semilocal method relaxed those, and any hybrid's or VASP's values are single points. A positive binding is a gain. One that breaks or much stretches a bond of the slab counts as reacted, and is used only where no other was found, or where most clusters react. A cluster is heaped if an atom sits on top of others, or stands over 1.2 Å above one and clearly further from the slab, so an upright one counts. Any other is called flat, and can be tilted, puckered or even three-dimensional. Either may be a saddle. This method missed our own marks against measurements. In r²SCAN+rVV10, dimers' binding on metals had a median error of 47% (0.09 eV; always guessing the measured median gives 34%), too strong in 6 of 14, with the right sign in 10 of 11 changes over 0.1 eV. Lone atoms' binding, nearly all on metals, had a median error of 26% (0.53 eV; always guessing the measured median gives 15%), too strong in 21 of 26, with the right sign in 48 of 62 changes over 0.1 eV. Whether the flat cluster of six is the lower gave the observed wetting in 50 of 59 pairs, and wrongly said 'wets' in 9 and 'does not wet' in 0, while guessing that metals alone are wetted gets 50. No nitride, silica or passivated face was among these. The search can miss a form's lowest cluster, and the slab, its mesh or a sheet's cell can be too small. A search of twice the effort from another seed, on 25 random pairs whose surface mostly stays intact, ended over 0.1 eV lower for 8 of 129 structures and as much higher for 1 (by at most 1.2 eV, or 11% of that one's binding against free atoms). It found 6 forms that the first hadn't, and missed 3. With a denser mesh (and a metal one layer thicker) or a wider sheet, the binding per atom of 12 clusters of four against free atoms moved by at most 0.09 eV (2%). Heaped less flat moved by at most 0.11 eV (10% of its mean size), but for one case whose new search missed the lowest heap, by 2.0 eV."], "members": [{"member": "Ag", "r²SCAN+rVV10": 0.12, "RPBE": 0.01, "PBEsol": 0.14}, {"member": "Al", "r²SCAN+rVV10": 0.34, "RPBE": 0.32, "PBEsol": 0.35}, {"member": "Au", "note": "Its own record lists doubts.", "r²SCAN+rVV10": 0.05, "RPBE": -0.07, "PBEsol": 0.08}, {"member": "Bi", "note": "Its own record lists doubts.", "r²SCAN+rVV10": -0.08, "RPBE": -0.1, "PBEsol": -0.05}, {"member": "Cu", "r²SCAN+rVV10": 0.24, "RPBE": 0.14, "PBEsol": 0.24}, {"member": "Fe", "r²SCAN+rVV10": 0.21, "RPBE": 0.16}, {"member": "In", "r²SCAN+rVV10": 0.24, "RPBE": 0.15, "PBEsol": 0.25}, {"member": "Ir", "r²SCAN+rVV10": 0.24, "RPBE": 0.15, "PBEsol": 0.27}, {"member": "Mg", "r²SCAN+rVV10": 0.07, "RPBE": 0.1, "PBEsol": 0.09}, {"member": "Mn", "r²SCAN+rVV10": 0.23, "RPBE": 0.23, "PBEsol": 0.34}, {"member": "Mo", "r²SCAN+rVV10": 0.27, "RPBE": 0.22, "PBEsol": 0.36}, {"member": "Nb", "note": "Its own record lists doubts.", "r²SCAN+rVV10": 0.42, "RPBE": 0.38, "PBEsol": 0.51}, {"member": "Ni", "r²SCAN+rVV10": 0.24, "RPBE": 0.17}, {"member": "Pd", "note": "Its own record lists doubts.", "r²SCAN+rVV10": 0.12, "RPBE": 0.04, "PBEsol": 0.14}, {"member": "Pt", "note": "Its own record lists doubts.", "r²SCAN+rVV10": 0.18, "RPBE": 0.07, "PBEsol": 0.2}, {"member": "Re", "note": "Its own record lists doubts.", "r²SCAN+rVV10": 0.18, "RPBE": 0.11, "PBEsol": 0.27}, {"member": "Rh", "r²SCAN+rVV10": 0.18, "RPBE": 0.11, "PBEsol": 0.2}, {"member": "Ru", "r²SCAN+rVV10": 0.04, "RPBE": 0.01, "PBEsol": 0.09}, {"member": "Sb", "note": "Its own record lists doubts.", "r²SCAN+rVV10": -0.19, "RPBE": -0.19, "PBEsol": -0.14}, {"member": "Sn", "note": "Its own record lists doubts.", "r²SCAN+rVV10": 0.13, "RPBE": 0.1, "PBEsol": 0.16}, {"member": "Ta", "r²SCAN+rVV10": 0.54, "RPBE": 0.46, "PBEsol": 0.59}, {"member": "Ti", "r²SCAN+rVV10": 0.18, "RPBE": 0.26, "PBEsol": 0.36}, {"member": "W", "r²SCAN+rVV10": 0.43, "RPBE": 0.36, "PBEsol": 0.51}, {"member": "Zn", "r²SCAN+rVV10": 0.23, "RPBE": 0.13, "PBEsol": 0.23}], "agreement": {"margin": 0.04, "RPBE against r²SCAN+rVV10": {"on_each_member's_sign": {"agree": 20, "disagree": 1, "too_close_to_tell": 3}, "on_each_pair's_order": {"agree": 199, "disagree": 7, "too_close_to_tell": 70}, "mean_difference": -0.0537, "mean_absolute_difference_as_percent_of_the_mean_size": 29.3, "mean_absolute_difference_in_changes_between_members_as_percent_of_their_mean_size": 31.6}, "PBEsol against r²SCAN+rVV10": {"on_each_member's_sign": {"agree": 21, "disagree": 0, "too_close_to_tell": 1}, "on_each_pair's_order": {"agree": 184, "disagree": 4, "too_close_to_tell": 43}, "mean_difference": 0.0468, "mean_absolute_difference_as_percent_of_the_mean_size": 21.9, "mean_absolute_difference_in_changes_between_members_as_percent_of_their_mean_size": 25.3}}}, {"quantity": "energy per atom over the bulk metal, in eV", "methods_and_checks": ["Slab DFT in our DFT code, on the lowest flat and heaped clusters that a search with learned potentials and DFT found. Each semilocal method relaxed those, and any hybrid's or VASP's values are single points. A positive binding is a gain. One that breaks or much stretches a bond of the slab counts as reacted, and is used only where no other was found, or where most clusters react. A cluster is heaped if an atom sits on top of others, or stands over 1.2 Å above one and clearly further from the slab, so an upright one counts. Any other is called flat, and can be tilted, puckered or even three-dimensional. Either may be a saddle. This method missed our own marks against measurements. In r²SCAN+rVV10, dimers' binding on metals had a median error of 47% (0.09 eV; always guessing the measured median gives 34%), too strong in 6 of 14, with the right sign in 10 of 11 changes over 0.1 eV. Lone atoms' binding, nearly all on metals, had a median error of 26% (0.53 eV; always guessing the measured median gives 15%), too strong in 21 of 26, with the right sign in 48 of 62 changes over 0.1 eV. Whether the flat cluster of six is the lower gave the observed wetting in 50 of 59 pairs, and wrongly said 'wets' in 9 and 'does not wet' in 0, while guessing that metals alone are wetted gets 50. No nitride, silica or passivated face was among these. The search can miss a form's lowest cluster, and the slab, its mesh or a sheet's cell can be too small. A search of twice the effort from another seed, on 25 random pairs whose surface mostly stays intact, ended over 0.1 eV lower for 8 of 129 structures and as much higher for 1 (by at most 1.2 eV, or 11% of that one's binding against free atoms). It found 6 forms that the first hadn't, and missed 3. With a denser mesh (and a metal one layer thicker) or a wider sheet, the binding per atom of 12 clusters of four against free atoms moved by at most 0.09 eV (2%). Heaped less flat moved by at most 0.11 eV (10% of its mean size), but for one case whose new search missed the lowest heap, by 2.0 eV."], "members": [{"member": "Ag", "r²SCAN+rVV10": -0.11, "RPBE": -0.31, "PBEsol": -0.16}, {"member": "Al", "r²SCAN+rVV10": -0.88, "RPBE": -0.73, "PBEsol": -0.78}, {"member": "Au", "note": "Its own record lists doubts.", "r²SCAN+rVV10": -0.44, "RPBE": -0.66, "PBEsol": -0.47}, {"member": "Cu", "r²SCAN+rVV10": -0.03, "RPBE": -0.17, "PBEsol": -0.04}, {"member": "Fe", "r²SCAN+rVV10": 0.16, "RPBE": 0.08}, {"member": "Ir", "r²SCAN+rVV10": -0.42, "RPBE": -0.62, "PBEsol": -0.32}, {"member": "Mg", "r²SCAN+rVV10": -0.68, "RPBE": -0.53, "PBEsol": -0.65}, {"member": "Mo", "r²SCAN+rVV10": 0.47, "RPBE": 0.38, "PBEsol": 0.54}, {"member": "Nb", "note": "Its own record lists doubts.", "r²SCAN+rVV10": 0.02, "RPBE": 0.02, "PBEsol": 0.11}, {"member": "Ni", "r²SCAN+rVV10": -0.12, "RPBE": -0.35}, {"member": "Pd", "note": "Its own record lists doubts.", "r²SCAN+rVV10": -0.72, "RPBE": -0.92, "PBEsol": -0.72}, {"member": "Pt", "note": "Its own record lists doubts.", "r²SCAN+rVV10": -0.95, "RPBE": -1.13, "PBEsol": -0.88}, {"member": "Re", "note": "Its own record lists doubts.", "r²SCAN+rVV10": 0.83, "RPBE": 0.68, "PBEsol": 0.89}, {"member": "Rh", "r²SCAN+rVV10": -0.71, "RPBE": -0.87, "PBEsol": -0.61}, {"member": "Ru", "r²SCAN+rVV10": 0.02, "RPBE": -0.16, "PBEsol": 0.15}, {"member": "Ta", "r²SCAN+rVV10": 0.37, "RPBE": 0.32, "PBEsol": 0.4}, {"member": "Ti", "r²SCAN+rVV10": -0.45, "RPBE": -0.37, "PBEsol": -0.39}, {"member": "W", "r²SCAN+rVV10": 1.02, "RPBE": 0.87, "PBEsol": 1.01}, {"member": "Zn", "r²SCAN+rVV10": -0.51, "RPBE": -0.52, "PBEsol": -0.47}], "agreement": {"margin": 0.04, "RPBE against r²SCAN+rVV10": {"on_each_member's_sign": {"agree": 16, "disagree": 0, "too_close_to_tell": 3}, "on_each_pair's_order": {"agree": 154, "disagree": 6, "too_close_to_tell": 11}, "mean_difference": -0.0979, "mean_absolute_difference_as_percent_of_the_mean_size": 29.4, "mean_absolute_difference_in_changes_between_members_as_percent_of_their_mean_size": 20.8}, "PBEsol against r²SCAN+rVV10": {"on_each_member's_sign": {"agree": 14, "disagree": 0, "too_close_to_tell": 3}, "on_each_pair's_order": {"agree": 128, "disagree": 0, "too_close_to_tell": 8}, "mean_difference": 0.0459, "mean_absolute_difference_as_percent_of_the_mean_size": 11.4, "mean_absolute_difference_in_changes_between_members_as_percent_of_their_mean_size": 9.0}}}]}